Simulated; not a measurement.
{"formula": "VW2Al8", "space_group": "C2/m", "property": "orbital make-up of the electronic states", "method": {"name": "r²SCAN, with Löwdin's projections of the states", "program": "our DFT code", "known_error": "In our tests on 61 crystals, our DFT code and VASP agreed within 0.05 eV on a centre and 1 point on a share nine times in ten, but another choice of orbitals often changes a share by 10 to 60% of itself, and typically moves a centre by 0.1 eV, or by 0.3 for an early metal's d and 0.7 for a metal's p."}, "notes": ["Our DFT code projects the states on free atoms' orbitals, made orthogonal by Löwdin's method, and our own script averages over energy, so counts and shares are approximate.", "A shell's centre is the mean energy of the middle 80% of its filled states, over all its element's atoms, and its marks are the means around their 10% and 90% points. Its count includes its share of the bonds, so a formally empty shell has one too.", "Energies are from the Fermi level, and states are counted down to −17 eV. A shell may have gaps between its marks, so its centre is a mean and needn't be a level. Weight in a distant band can pull a mark far out, and the centre too.", "Densities of states are of both spins, and are converged to about 5%, except beside narrow peaks and in dips. Those at the Fermi level are averaged over about 0.1 eV, so beside a steep edge they take in its tail.", "The rest of the states lies in shells that aren't named, such as most elements' outer s, or in no orbital, as between the atoms. Most metals' empty p shells aren't projected on, so their neighbours' counts and shares take in part of that weight.", "These states are calculated without spin–orbit coupling, which would split W 5d."], "caution": "The crystal's structure or ground state is in some doubt; see the notes after the results.", "structure": {"cell": {"a": 9.124, "b": 3.654, "c": 9.944, "beta": 101.54}, "sites": [["V", "2a", 0, 0, 0], ["W", "4i", 0.0928, 0, 0.6535], ["Al", "4i", 0.1858, 0, 0.2735], ["Al", "4i", 0.2735, 0, 0.9111], ["Al", "4i", 0.3675, 0, 0.5435], ["Al", "4i", 0.4576, 0, 0.1754]], "relaxed_in": "r²SCAN", "starting_structure": "a guess, made by putting other elements into another crystal's structure, and relaxing or resizing it with learned potentials"}, "values": {"filled_shells": {"V 3d": {"electrons_per_atom": 4.2, "centre_eV": -1.47, "lower_mark_eV": -4.0, "upper_mark_eV": -0.3}, "W 5d": {"electrons_per_atom": 5.4, "centre_eV": -2.19, "lower_mark_eV": -5.2, "upper_mark_eV": -0.5}, "Al 3p": {"electrons_per_atom": 2.2, "centre_eV": -4.01, "lower_mark_eV": -8.3, "upper_mark_eV": -1.1}}, "states_at_the_fermi_level_per_eV_per_atom": 0.36, "mean_states_per_eV_per_atom_in_ranges_from_the_fermi_level": {"−1.5 to 0 eV": 0.58, "−0.3 to 0 eV": 0.48, "0 to 0.3 eV": 0.26, "0 to 1.5 eV": 0.34}, "shares_at_the_fermi_level_percent": {"W 5d": 38, "V 3d": 28, "Al 3p": 23, "the rest": 11}, "states_at_the_fermi_level_per_eV_per_atom_of_its_element": {"V 3d": 1.11, "W 5d": 0.75, "Al 3p": 0.11}}, "ground_state": {"method": "r²SCAN", "program": "our DFT code", "energy_above_hull_meV_per_atom": 19, "magnetic_order": "ferromagnetic"}, "notes_on_the_results": {"notes": ["Within 1.5 eV of the Fermi level the density of states, per eV and atom and averaged over about 0.1 eV, is highest (0.84) at +1.30 eV. Within 1.5 eV of the Fermi level it is lowest (0.079) at +0.55 eV.", "The remaining notes are on the crystal's structure and ground state.", "DFT often gives a metal weak moments that the real one lacks, so this one's may not be real."]}, "run_times": {"this_property": ["Our DFT code, r²SCAN single point with density of states (11 atoms, 484 k-points, 2,527-point k-mesh for the density of states, spin-polarised): 74 s on 16 vCPUs (AMD EPYC)."]}}